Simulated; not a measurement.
{"series": "The cleavage of C11b MoSi2 on (0 0 1), with guests on Mo sites, 1 in 4 cells", "what_changes": "the guest", "about": "These values are gathered from the members' own records, and the series may have further members that aren't given here. A pair of members is compared in the methods that have both. The methods disagree on it if two put it in opposite orders, each by more than any stated margin, and it's otherwise too close to tell if one is within that margin. Signs are counted likewise. A percentage is null where the mean size is within the margin. Agreement between methods doesn't show that they're right.", "quantities": [{"quantity": "the change in the relaxed work of separation, in eV for each guest", "methods_and_checks": ["The work of separation is the energy to part the crystal at a cut, per unit area, and so is the sum of the two new faces' energies. The rigid one moves the two sides apart with no atom relaxed, and the traction is its slope with the opening. The relaxed work's change for each guest is the guest's energy on the new face less that in the crystal, which is the segregation energy in Rice and Wang's theory of embrittlement. A negative one weakens the crystal. The number of guests is fixed, as in a fast fracture, and every cell is neutral. r²SCAN relaxed a member in VASP 6.6.1 (a patched build), and any other functional is a single point on its structures, strained to its own lattice but for HSE06 and r²SCAN+rVV10. Values of this sort haven't been checked against measurements."], "members": [{"member": "Al", "r2SCAN": -1.79, "PBEsol": -1.77, "RPBE": -1.74, "r2SCAN+rVV10": -1.83}, {"member": "Si", "r2SCAN": -2.93, "PBEsol": -2.66, "RPBE": -2.65, "r2SCAN+rVV10": -2.95}, {"member": "Sc", "r2SCAN": -2.12, "PBEsol": -1.9, "RPBE": -1.9, "r2SCAN+rVV10": -2.14}, {"member": "Ti", "r2SCAN": -0.89, "PBEsol": -0.76, "RPBE": -0.78, "r2SCAN+rVV10": -0.9}, {"member": "V", "note": "From either of two starts, a single point for PBEsol's value kept under half the moments of the state that it repeats, so it may be another magnetic state's.", "r2SCAN": -0.21, "PBEsol": -0.09, "RPBE": -0.13, "r2SCAN+rVV10": -0.23}, {"member": "Cr", "r2SCAN": -0.17, "PBEsol": -0.14, "RPBE": -0.14, "r2SCAN+rVV10": -0.19}, {"member": "Mn", "note": "From either of two starts, a single point for PBEsol's value kept under half the moments of the state that it repeats, so it may be another magnetic state's. From either of two starts, a single point for RPBE's value kept under half the moments of the state that it repeats, so it may be another magnetic state's.", "r2SCAN": -0.61, "PBEsol": -0.52, "RPBE": -0.49, "r2SCAN+rVV10": -0.62}, {"member": "Fe", "r2SCAN": -1.25, "PBEsol": -1.19, "RPBE": -1.13, "r2SCAN+rVV10": -1.26}, {"member": "Co", "note": "From either of two starts, a single point for RPBE's value kept under half the moments of the state that it repeats, so it may be another magnetic state's.", "r2SCAN": -1.71, "PBEsol": -1.7, "RPBE": -1.58, "r2SCAN+rVV10": -1.72}, {"member": "Ni", "r2SCAN": -2.17, "PBEsol": -2.04, "RPBE": -1.93, "r2SCAN+rVV10": -2.19}, {"member": "Cu", "r2SCAN": -2.18, "PBEsol": -2.06, "RPBE": -1.96, "r2SCAN+rVV10": -2.21}, {"member": "Zr", "r2SCAN": -1.8, "PBEsol": -1.59, "RPBE": -1.56, "r2SCAN+rVV10": -1.81}, {"member": "Nb", "r2SCAN": -0.42, "PBEsol": -0.37, "RPBE": -0.35, "r2SCAN+rVV10": -0.43}, {"member": "Ru", "r2SCAN": -0.79, "PBEsol": -0.76, "RPBE": -0.75, "r2SCAN+rVV10": -0.79}, {"member": "Pd", "note": "With the guest, the forces on the slab's held middle reach 1.1 eV/Å, so a thicker slab may give a lower change.", "r2SCAN": -2.0, "PBEsol": -1.89, "RPBE": -1.8, "r2SCAN+rVV10": -2.02}, {"member": "Hf", "r2SCAN": -1.52, "PBEsol": -1.37, "RPBE": -1.37, "r2SCAN+rVV10": -1.52}, {"member": "Ta", "r2SCAN": -0.31, "PBEsol": -0.29, "RPBE": -0.28, "r2SCAN+rVV10": -0.32}, {"member": "W", "r2SCAN": 0.15, "PBEsol": 0.13, "RPBE": 0.13, "r2SCAN+rVV10": 0.16}, {"member": "Re", "r2SCAN": -0.15, "PBEsol": -0.17, "RPBE": -0.18, "r2SCAN+rVV10": -0.14}, {"member": "Ir", "r2SCAN": -1.5, "PBEsol": -1.35, "RPBE": -1.34, "r2SCAN+rVV10": -1.49}, {"member": "Pt", "note": "From either of two starts, a single point for PBEsol's value kept under half the moments of the state that it repeats, so it may be another magnetic state's. From either of two starts, a single point for RPBE's value kept under half the moments of the state that it repeats, so it may be another magnetic state's. With the guest, the forces on the slab's held middle reach 1.3 eV/Å, so a thicker slab may give a lower change.", "r2SCAN": -2.17, "PBEsol": -1.99, "RPBE": -1.93, "r2SCAN+rVV10": -2.17}], "agreement": {"margin": 0.03, "all methods": {"on_each_member's_sign": {"agree": 21, "disagree": 0}, "on_each_pair's_order": {"agree": 197, "disagree": 4, "too_close_to_tell": 9}}, "PBEsol against r2SCAN": {"on_each_member's_sign": {"agree": 21, "disagree": 0}, "on_each_pair's_order": {"agree": 199, "disagree": 3, "too_close_to_tell": 8}, "mean_difference": 0.0981, "mean_absolute_difference_as_percent_of_the_mean_size": 8.0, "mean_absolute_difference_in_changes_between_members_as_percent_of_their_mean_size": 9.3}, "RPBE against r2SCAN": {"on_each_member's_sign": {"agree": 21, "disagree": 0}, "on_each_pair's_order": {"agree": 198, "disagree": 1, "too_close_to_tell": 11}, "mean_difference": 0.128, "mean_absolute_difference_as_percent_of_the_mean_size": 10.4, "mean_absolute_difference_in_changes_between_members_as_percent_of_their_mean_size": 10.6}, "r2SCAN+rVV10 against r2SCAN": {"on_each_member's_sign": {"agree": 21, "disagree": 0}, "on_each_pair's_order": {"agree": 203, "disagree": 0, "too_close_to_tell": 7}, "mean_difference": -0.011, "mean_absolute_difference_as_percent_of_the_mean_size": 1.1, "mean_absolute_difference_in_changes_between_members_as_percent_of_their_mean_size": 1.4}}}, {"quantity": "the change in the peak of the rigid traction, in per cent", "methods_and_checks": ["The work of separation is the energy to part the crystal at a cut, per unit area, and so is the sum of the two new faces' energies. The rigid one moves the two sides apart with no atom relaxed, and the traction is its slope with the opening. The relaxed work's change for each guest is the guest's energy on the new face less that in the crystal, which is the segregation energy in Rice and Wang's theory of embrittlement. A negative one weakens the crystal. The number of guests is fixed, as in a fast fracture, and every cell is neutral. r²SCAN relaxed a member in VASP 6.6.1 (a patched build), and any other functional is a single point on its structures, strained to its own lattice but for HSE06 and r²SCAN+rVV10. Values of this sort haven't been checked against measurements."], "members": [{"member": "Al", "r2SCAN": -9.8, "PBEsol": -10.4, "RPBE": -10.8, "r2SCAN+rVV10": -9.8}, {"member": "Si", "r2SCAN": -18.9, "PBEsol": -19.0, "RPBE": -19.9, "r2SCAN+rVV10": -18.6}, {"member": "Sc", "r2SCAN": -8.1, "PBEsol": -7.5, "RPBE": -7.9, "r2SCAN+rVV10": -8.0}, {"member": "Ti", "r2SCAN": -4.4, "PBEsol": -4.3, "RPBE": -4.4, "r2SCAN+rVV10": -4.4}, {"member": "V", "note": "From either of two starts, a single point for PBEsol's value kept under half the moments of the state that it repeats, so it may be another magnetic state's.", "r2SCAN": -2.4, "PBEsol": -2.5, "RPBE": -2.5, "r2SCAN+rVV10": -2.4}, {"member": "Cr", "r2SCAN": -1.3, "PBEsol": -1.3, "RPBE": -1.4, "r2SCAN+rVV10": -1.3}, {"member": "Mn", "note": "From either of two starts, a single point for PBEsol's value kept under half the moments of the state that it repeats, so it may be another magnetic state's. From either of two starts, a single point for RPBE's value kept under half the moments of the state that it repeats, so it may be another magnetic state's.", "r2SCAN": -3.3, "PBEsol": -2.4, "RPBE": -3.0, "r2SCAN+rVV10": -3.3}, {"member": "Fe", "r2SCAN": -6.0, "PBEsol": -5.3, "RPBE": -5.9, "r2SCAN+rVV10": -5.9}, {"member": "Co", "note": "From either of two starts, a single point for RPBE's value kept under half the moments of the state that it repeats, so it may be another magnetic state's.", "r2SCAN": -5.7, "PBEsol": -7.0, "RPBE": -7.0, "r2SCAN+rVV10": -5.6}, {"member": "Ni", "r2SCAN": -9.4, "PBEsol": -10.3, "RPBE": -10.6, "r2SCAN+rVV10": -9.3}, {"member": "Cu", "r2SCAN": -12.6, "PBEsol": -13.0, "RPBE": -13.6, "r2SCAN+rVV10": -12.4}, {"member": "Zr", "r2SCAN": -5.5, "PBEsol": -5.1, "RPBE": -5.2, "r2SCAN+rVV10": -5.4}, {"member": "Nb", "r2SCAN": -2.1, "PBEsol": -2.0, "RPBE": -1.9, "r2SCAN+rVV10": -2.1}, {"member": "Ru", "r2SCAN": -1.5, "PBEsol": -3.0, "RPBE": -3.2, "r2SCAN+rVV10": -1.5}, {"member": "Pd", "note": "With the guest, the forces on the slab's held middle reach 1.1 eV/Å, so a thicker slab may give a lower change.", "r2SCAN": -10.3, "PBEsol": -10.8, "RPBE": -11.4, "r2SCAN+rVV10": -10.1}, {"member": "Hf", "r2SCAN": -4.8, "PBEsol": -4.6, "RPBE": -4.7, "r2SCAN+rVV10": -4.7}, {"member": "Ta", "r2SCAN": -1.5, "PBEsol": -1.5, "RPBE": -1.4, "r2SCAN+rVV10": -1.5}, {"member": "W", "r2SCAN": 0.9, "PBEsol": 0.7, "RPBE": 0.8, "r2SCAN+rVV10": 0.9}, {"member": "Re", "r2SCAN": 2.2, "PBEsol": 0.6, "RPBE": 0.7, "r2SCAN+rVV10": 2.2}, {"member": "Ir", "r2SCAN": -6.0, "PBEsol": -6.1, "RPBE": -6.4, "r2SCAN+rVV10": -5.9}, {"member": "Pt", "note": "From either of two starts, a single point for PBEsol's value kept under half the moments of the state that it repeats, so it may be another magnetic state's. From either of two starts, a single point for RPBE's value kept under half the moments of the state that it repeats, so it may be another magnetic state's. With the guest, the forces on the slab's held middle reach 1.3 eV/Å, so a thicker slab may give a lower change.", "r2SCAN": -9.7, "PBEsol": -10.2, "RPBE": -10.7, "r2SCAN+rVV10": -9.5}], "agreement": {"margin": 1.0, "all methods": {"on_each_member's_sign": {"agree": 19, "disagree": 0, "too_close_to_tell": 2}, "on_each_pair's_order": {"agree": 177, "disagree": 0, "too_close_to_tell": 33}}, "PBEsol against r2SCAN": {"on_each_member's_sign": {"agree": 19, "disagree": 0, "too_close_to_tell": 2}, "on_each_pair's_order": {"agree": 177, "disagree": 0, "too_close_to_tell": 33}, "mean_difference": -0.229, "mean_absolute_difference_as_percent_of_the_mean_size": 8.5, "mean_absolute_difference_in_changes_between_members_as_percent_of_their_mean_size": 13.9}, "RPBE against r2SCAN": {"on_each_member's_sign": {"agree": 19, "disagree": 0, "too_close_to_tell": 2}, "on_each_pair's_order": {"agree": 181, "disagree": 0, "too_close_to_tell": 29}, "mean_difference": -0.486, "mean_absolute_difference_as_percent_of_the_mean_size": 10.1, "mean_absolute_difference_in_changes_between_members_as_percent_of_their_mean_size": 13.7}, "r2SCAN+rVV10 against r2SCAN": {"on_each_member's_sign": {"agree": 20, "disagree": 0, "too_close_to_tell": 1}, "on_each_pair's_order": {"agree": 184, "disagree": 0, "too_close_to_tell": 26}, "mean_difference": 0.0762, "mean_absolute_difference_as_percent_of_the_mean_size": 1.3, "mean_absolute_difference_in_changes_between_members_as_percent_of_their_mean_size": 1.7}}}]}